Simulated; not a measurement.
{"subject": "Diffusion of S along the Σ3 (111)[1-10] symmetric tilt boundary of Ir (fcc)", "series": ["Solutes and the host's own atoms diffusing along the Σ3 (111)[1-10] symmetric tilt boundary of Ir (fcc), in which the moving element changes", "Diffusion of S along grain boundaries of Ir (fcc), in which the boundary changes", "Diffusion of S along the Σ3 (111)[1-10] symmetric tilt boundary of metals, in which the host changes"], "method": "Plane-wave PAW r²SCAN, at a cutoff of 570 eV, with no spin–orbit coupling, zero-point energy, tunnelling or entropy. The periodic cell has 144 sites and one defect, 9.4 Å from its images. Its size is fixed, as are the atoms at its second boundary, 13.3 Å away. The perfect crystal's cell has 108 sites, and meshes that are about as dense. A learned potential proposed the defect's forms and the hops between them, some of several atoms at once, within about 4.5 Å of the boundary. An optimiser of ours then relaxed on r²SCAN's forces the forms that might be lowest, and the forms and saddles of the lowest routes, aiming at 0.03 eV/Å, on 6 k-points and with a Gaussian smearing of 0.25 eV. Those runs had no spin. It passed by those of the host's hops that the potential, corrected by the case's DFT results, put about 0.3 eV or more under their route's top. Hops in which atoms pass from site to site in a ring round the cell were left out. Each relaxed hop was traced from end to end, in steps that move no atom by more than about 1 Å, so a short one may have no points but its ends and its top. No frequencies were calculated. Each energy is a single point on 30 k-points, with a search for lower electronic states, extrapolated from a smearing of 0.15 eV. There the program solves a few k-points and interpolates to the rest, and the search's trials take a coarser mesh. The other methods are such single points on r²SCAN's deciding structures, on 30 k-points, scaled to their own volume of Ir: PBEsol (330 eV, lengths × 0.9959) and RPBE (330 eV, lengths × 1.011). Lengths, charges and moments are r²SCAN's. A route is a chain of hops that carries S on without end, at least partly along the named direction, and its migration barrier is its highest point over that defect's lowest form. A guest and its vacancy or extra atom travel together, within about half the cell's width, so routes on which they part are left out. Each activation energy counts from the lowest state in its own cell, so where the boundary binds the mover it can have a higher one than the crystal and still carry more. An activation energy adds the cost of forming that defect from the lowest state of S in the same cell, with the host's atoms taken from or given to the perfect crystal.", "known_errors": "In random cases without a gap, a second search, twice as hard and on another potential, changed the easiest direction's value by 0.03 eV on average (2% of the mean value), and by over 0.1 eV in 4 of 32, and the other direction's by 0.02 eV on average (1% of the mean value), and by over 0.1 eV in 3 of 32. In tests, mostly of metals' grain boundaries, a new search in a cell of about twice the area changed the easiest direction's value by 0.15 eV on average (8% of the mean value), and by over 0.1 eV in 7 of 12, and the other direction's by 0.13 eV on average (6% of the mean value), and by over 0.1 eV in 3 of 11. One ordered boundary or interface at 0 K isn't a real one, which is more disordered and has many routes.", "lab_check": "This sort missed its lab check, of activation energies in metals. Differences between guests in one metal were off by 0.41 eV, or 148% of their measured size. Differences between metals' self-diffusion were off by 0.50 eV, or 54% of their measured size. Most guests' measurements are of the triple product, which includes segregation, and were compared with the route's top over the guest in the perfect crystal. The median of three of our higher-energy boundaries stood for a polycrystal. Each was taken in its easiest direction, though a real polycrystal needs the harder ones too.", "clean_boundary": {"method": "r²SCAN", "crystal": "fcc", "sigma": 3, "disorientation_deg": 60.0, "excess_volume_A": 0.0, "work_of_separation_J_m2": 4.87, "roomiest_hole_radius_A": 1.93, "roomiest_hole_radius_in_the_bulk_A": 1.92, "repeat_in_coincidence_cells": 1, "found_by": "A search of 3,887 trials on interatomic potentials, ranked by the learned PET-MAD, varied the grains' slide, the boundary's number of atoms and its repeat, at the crystal's composition. r²SCAN relaxed the lowest candidates, and this is the lowest of those that ended soundly, or the simplest that ties with it."}, "doubts": ["Some of these results are doubtful; see the notes after them."], "in_the_perfect_crystal": [{"defect": "S on a site", "searched": {"PET-MAD": {"starts": 5, "forms": 2}, "r²SCAN": {"forms": 2}}, "forms": [{"form": "A", "S": {"neighbours_A": {"Ir": [2.34, 2.34, 2.35, 2.35]}, "next_atom_beyond_those_A": 2.83, "Voronoi_volume_A3": 14.2, "from_the_nearest_Ir_site_A": 0.62, "Bader_charge_e": -0.19}, "over_the_lowest_form_eV": {"r²SCAN": 0.0}}, {"form": "B", "S": {"neighbours_A": {"Ir": [2.3, 2.31, 2.31]}, "next_atom_beyond_those_A": 2.79, "Voronoi_volume_A3": 14.3, "from_the_nearest_Ir_site_A": 0.58, "Bader_charge_e": -0.17}, "over_the_lowest_form_eV": {"r²SCAN": 0.07}}], "lowest_form_over_the_lowest_state_of_S_here_eV": {"r²SCAN": 0.0, "PBEsol": 0.0, "RPBE": 0.0}}, {"defect": "S in place of Ir, with one Ir vacancy", "searched": {"PET-MAD": {"starts": 20, "forms": 9, "paths": 128}, "r²SCAN": {"forms": 2, "paths": 5, "further_tops_looked_at": 1}}, "forms": [{"form": "A", "S": {"neighbours_A": {"Ir": [2.35, 2.35, 2.35, 2.35]}, "next_atom_beyond_those_A": 2.92, "Voronoi_volume_A3": 16.8, "from_the_nearest_Ir_site_A": 0.96, "Bader_charge_e": -0.24}, "emptiest_Ir_site_before_it_was_emptied": {"neighbours_A": {"Ir": [2.72, 2.72, 2.72, 2.72, 2.72, 2.72, 2.72, 2.72, 2.72, 2.72, 2.72, 2.72]}, "next_atom_beyond_those_A": 3.84, "Voronoi_volume_A3": 14.2}, "nearest_atom_to_that_site_now_A": 1.76, "S_to_that_A": 1.76, "over_the_lowest_form_eV": {"r²SCAN": 0.0}}, {"form": "B", "S": {"neighbours_A": {"Ir": [2.27, 2.27, 2.5, 2.5]}, "next_atom_beyond_those_A": 2.82, "Voronoi_volume_A3": 15.8, "from_the_nearest_Ir_site_A": 0.6, "Bader_charge_e": -0.19}, "emptiest_Ir_site_before_it_was_emptied": {"neighbours_A": {"Ir": [2.72, 2.72, 2.72, 2.72, 2.72, 2.72, 2.72, 2.72, 2.72, 2.72, 2.72, 2.72]}, "next_atom_beyond_those_A": 3.84, "Voronoi_volume_A3": 14.2}, "nearest_atom_to_that_site_now_A": 2.52, "S_to_that_A": 2.52, "over_the_lowest_form_eV": {"r²SCAN": 0.45}}], "lowest_form_over_the_lowest_state_of_S_here_eV": {"r²SCAN": 0.74, "PBEsol": 1.05, "RPBE": 0.8}, "main_hops": [{"hop": 1, "between_forms": ["B", "A"], "atoms_that_move_A": [["Ir", 2.68]], "Ir_at_the_top": {"neighbours_A": {"S": [2.28], "Ir": [2.53, 2.57, 2.59, 2.8, 2.84, 2.86]}, "next_atom_beyond_those_A": 3.28, "Voronoi_volume_A3": 17.6, "Bader_charge_e": 0.11}, "top_over_its_two_ends_eV": {"r²SCAN": [1.52, 1.97]}, "top_over_the_lowest_form_eV": {"r²SCAN": 1.97}}], "lowest_route_in_any_direction": {"hops_in_a_repeat": 7, "repeat_A": 2.72, "highest_hop": 1, "migration_barrier_eV": {"r²SCAN": 1.97, "PBEsol": 1.97, "RPBE": 1.83}}}, {"defect": "S as an interstitial, or on a site beside an interstitial Ir atom", "not_calculated": "The learned potential put this defect's forms, and any routes that it found, over 1 eV above another's."}], "at_the_boundary": [{"defect": "S on a site", "searched": {"PET-MAD": {"starts": 17, "forms": 5}, "r²SCAN": {"forms": 4}}, "forms": [{"form": "A", "S": {"height_A": 0.35, "neighbours_A": {"Ir": [2.34, 2.34, 2.35, 2.35]}, "next_atom_beyond_those_A": 2.83, "Voronoi_volume_A3": 14.2, "from_the_nearest_Ir_site_A": 0.62, "Bader_charge_e": -0.19}, "over_the_lowest_form_eV": {"r²SCAN": 0.0}}, {"form": "B", "S": {"height_A": 2.59, "neighbours_A": {"Ir": [2.34, 2.34, 2.35, 2.35]}, "next_atom_beyond_those_A": 2.81, "Voronoi_volume_A3": 14.2, "from_the_nearest_Ir_site_A": 0.6, "Bader_charge_e": -0.18}, "over_the_lowest_form_eV": {"r²SCAN": 0.08}}], "lowest_form_over_the_lowest_state_of_S_here_eV": {"r²SCAN": 0.0, "PBEsol": 0.0, "RPBE": 0.0}}, {"defect": "S in place of Ir, with one Ir vacancy", "searched": {"PET-MAD": {"starts": 59, "forms": 38, "paths": 385}, "r²SCAN": {"forms": 4, "paths": 4, "further_tops_looked_at": 12}}, "forms": [{"form": "A", "S": {"height_A": 0.0, "neighbours_A": {"Ir": [2.32, 2.32, 2.33, 2.42]}, "next_atom_beyond_those_A": 2.92, "Voronoi_volume_A3": 16.7, "from_the_nearest_Ir_site_A": 0.97, "Bader_charge_e": -0.25}, "emptiest_Ir_site_before_it_was_emptied": {"height_A": 0.0, "neighbours_A": {"Ir": [2.72, 2.72, 2.72, 2.72, 2.72, 2.72, 2.73, 2.73, 2.73, 2.73, 2.73, 2.73]}, "next_atom_beyond_those_A": 3.85, "Voronoi_volume_A3": 14.3}, "nearest_atom_to_that_site_now_A": 1.75, "S_to_that_A": 1.75, "over_the_lowest_form_eV": {"r²SCAN": 0.0}}, {"form": "B", "S": {"height_A": 0.01, "neighbours_A": {"Ir": [2.26, 2.41, 2.45, 2.46, 2.66, 2.77, 2.77]}, "next_atom_beyond_those_A": 3.04, "Voronoi_volume_A3": 14.3, "from_the_nearest_Ir_site_A": 0.6, "Bader_charge_e": -0.21}, "emptiest_Ir_site_before_it_was_emptied": {"height_A": 0.0, "neighbours_A": {"Ir": [2.72, 2.72, 2.72, 2.72, 2.72, 2.72, 2.73, 2.73, 2.73, 2.73, 2.73, 2.73]}, "next_atom_beyond_those_A": 3.85, "Voronoi_volume_A3": 14.3}, "nearest_atom_to_that_site_now_A": 2.6, "S_to_that_A": 4.66, "over_the_lowest_form_eV": {"r²SCAN": 1.15}}], "lowest_form_over_the_lowest_state_of_S_here_eV": {"r²SCAN": 0.32, "PBEsol": 0.65, "RPBE": 0.42}, "main_hops": [{"hop": 1, "between_forms": ["A", "A"], "atoms_that_move_A": [["Ir", 2.57], ["S", 1.0]], "S_at_the_top": {"height_A": 0.45, "neighbours_A": {"Ir": [2.25, 2.3, 2.35, 2.42, 2.48, 2.63, 2.83]}, "next_atom_beyond_those_A": 3.04, "Voronoi_volume_A3": 13.3, "Bader_charge_e": -0.26}, "top": "A saddle that converged only to 0.05 eV/Å.", "top_over_its_two_ends_eV": {"r²SCAN": [2.17, 2.17]}, "top_over_the_lowest_form_eV": {"r²SCAN": 2.17}}, {"hop": 2, "between_forms": ["A", "B"], "atoms_that_move_A": [["Ir", 2.66], ["S", 1.46]], "S_at_the_top": {"height_A": 0.0, "neighbours_A": {"Ir": [2.21, 2.25, 2.34, 2.34, 2.58]}, "next_atom_beyond_those_A": 2.98, "Voronoi_volume_A3": 14.7, "Bader_charge_e": -0.18}, "top_over_its_two_ends_eV": {"r²SCAN": [2.27, 1.13]}, "top_over_the_lowest_form_eV": {"r²SCAN": 2.27}}], "lowest_route_along_[1-10]": {"hops_in_a_repeat": 5, "repeat_A": {"[1-10]": 1.36, "[11-2]": 2.36}, "highest_hop": 2, "migration_barrier_eV": {"r²SCAN": 2.27, "PBEsol": 2.41, "RPBE": 2.11}}, "lowest_route_along_[11-2]": {"hops_in_a_repeat": 5, "repeat_A": {"[1-10]": 1.36, "[11-2]": 2.36}, "highest_hop": 2, "migration_barrier_eV": {"r²SCAN": 2.27, "PBEsol": 2.41, "RPBE": 2.11}}}, {"defect": "S as an interstitial, or on a site beside an interstitial Ir atom", "searched": {"PET-MAD": {"starts": 85, "forms": 15, "paths": 103}, "r²SCAN": {"forms": 4, "paths": 2}}, "forms": [{"form": "A", "S": {"height_A": 1.02, "neighbours_A": {"Ir": [2.15, 2.15, 2.15, 2.2, 2.2, 2.2]}, "next_atom_beyond_those_A": 3.32, "Voronoi_volume_A3": 10.3, "from_the_nearest_Ir_site_A": 1.87, "Bader_charge_e": -0.24}, "over_the_lowest_form_eV": {"r²SCAN": 0.0}}, {"form": "B", "S": {"height_A": 0.57, "neighbours_A": {"Ir": [2.07, 2.07, 2.07, 2.08]}, "next_atom_beyond_those_A": 2.84, "Voronoi_volume_A3": 11.9, "from_the_nearest_Ir_site_A": 1.66, "Bader_charge_e": -0.07}, "over_the_lowest_form_eV": {"r²SCAN": 0.5}}], "lowest_form_over_the_lowest_state_of_S_here_eV": {"r²SCAN": 2.4, "PBEsol": 2.6, "RPBE": 2.32}, "main_hops": [{"hop": 1, "between_forms": ["A", "B"], "atoms_that_move_A": [["S", 1.63]], "S_at_the_top": {"height_A": 0.8, "neighbours_A": {"Ir": [2.04, 2.04, 2.04]}, "next_atom_beyond_those_A": 2.46, "Voronoi_volume_A3": 11.2, "Bader_charge_e": -0.17}, "top_over_its_two_ends_eV": {"r²SCAN": [1.45, 0.95]}, "top_over_the_lowest_form_eV": {"r²SCAN": 1.45}}], "lowest_route_along_[1-10]": {"hops_in_a_repeat": 2, "repeat_A": {"[1-10]": 1.36, "[11-2]": 2.35}, "highest_hop": 1, "migration_barrier_eV": {"r²SCAN": 1.45, "PBEsol": 1.51, "RPBE": 1.34}}, "lowest_route_along_[11-2]": {"hops_in_a_repeat": 2, "repeat_A": {"[1-10]": 1.36, "[11-2]": 2.35}, "highest_hop": 1, "migration_barrier_eV": {"r²SCAN": 1.45, "PBEsol": 1.51, "RPBE": 1.34}}}], "result": {"in the perfect crystal": {"carried_in_r²SCAN_by": "S in place of Ir, with one Ir vacancy", "activation_energy_eV": {"r²SCAN": 2.72, "PBEsol": 3.02, "RPBE": 2.62}}, "along [1-10]": {"carried_in_r²SCAN_by": "S in place of Ir, with one Ir vacancy", "activation_energy_eV": {"r²SCAN": 2.59, "PBEsol": 3.06, "RPBE": 2.54}}, "along [11-2]": {"carried_in_r²SCAN_by": "S in place of Ir, with one Ir vacancy", "activation_energy_eV": {"r²SCAN": 2.59, "PBEsol": 3.06, "RPBE": 2.54}}, "segregation_energy_eV_negative_if_bound": {"r²SCAN": -0.21, "PBEsol": -0.21, "RPBE": -0.19}, "easiest_top_over_the_lowest_state_in_the_perfect_crystal_eV": {"r²SCAN": 2.38, "PBEsol": 2.85, "RPBE": 2.34}, "easiest_direction_less_the_perfect_crystal_eV": {"r²SCAN": -0.12, "PBEsol": 0.04, "RPBE": -0.09}, "agreement": "In r²SCAN and RPBE the activation energy is lower along the boundary. In PBEsol the difference is within 0.05 eV of zero. They span 0.16 eV, or 133% of the largest.", "with_the_segregation_energy_counted": {"about": "That difference plus the segregation energy is the change in the activation energy of the flux of S, while it's dilute and in equilibrium with the perfect crystal. A strongly bound one soon fills its sites, and then gains less.", "easiest_direction_less_the_perfect_crystal_eV": {"r²SCAN": -0.33, "PBEsol": -0.17, "RPBE": -0.28}, "agreement": "The methods agree on the sign. In r²SCAN, PBEsol and RPBE that flux has a lower activation energy along the boundary. They span 0.16 eV, or 48% of the largest."}, "log10_rates": {"about": "The common logarithm of (kT/h) exp(−E/kT), per second, with that activation energy as E. The prefactor is assumed, and entropies and correlation are left out, so it may be off by a few powers of ten.", "at_100_C": {"easiest direction": {"r²SCAN": -22.1, "PBEsol": -28.4, "RPBE": -21.4, "spread": 7.0}, "perfect crystal": {"r²SCAN": -23.8, "PBEsol": -27.9, "RPBE": -22.5, "spread": 5.4}}, "at_400_C": {"easiest direction": {"r²SCAN": -6.2, "PBEsol": -9.8, "RPBE": -5.9, "spread": 3.9}, "perfect crystal": {"r²SCAN": -7.2, "PBEsol": -9.5, "RPBE": -6.5, "spread": 3.0}}}}, "structures": {"of": "S in place of Ir, with one Ir vacancy, at the boundary, relaxed in r²SCAN", "cell_A": [[8.1564, -4.7091, 0.0], [8.1564, 4.7091, 0.0], [0.0, 0.0, 26.646]], "boundary_at_z_A": 13.32, "symbols": "Ir Ir Ir Ir Ir Ir Ir Ir Ir Ir Ir Ir Ir Ir Ir Ir Ir Ir Ir Ir Ir Ir Ir Ir Ir Ir Ir Ir Ir Ir Ir Ir Ir Ir Ir Ir Ir Ir Ir Ir Ir Ir Ir Ir Ir Ir Ir Ir Ir Ir Ir Ir Ir Ir Ir Ir Ir Ir Ir Ir Ir Ir Ir Ir Ir Ir Ir Ir Ir Ir Ir Ir Ir Ir Ir Ir Ir Ir Ir Ir Ir Ir Ir Ir Ir Ir Ir Ir Ir Ir Ir Ir Ir Ir Ir Ir Ir Ir Ir Ir Ir Ir Ir Ir Ir Ir Ir Ir Ir Ir Ir Ir Ir Ir Ir Ir Ir Ir Ir Ir Ir Ir Ir Ir Ir Ir Ir Ir Ir Ir Ir Ir Ir Ir Ir Ir Ir Ir Ir Ir Ir Ir S", "lowest_form_A": [[0.68, 1.18, 0.0], [3.4, 1.18, 0.0], [4.76, 3.53, 0.0], [4.76, -1.18, 0.0], [6.12, 1.18, 0.0], [7.48, 3.53, 0.0], [7.48, -1.18, 0.0], [8.84, 1.18, 0.0], [10.2, 3.53, 0.0], [10.2, -1.18, 0.0], [11.56, 1.18, 0.0], [14.27, 1.18, 0.0], [2.04, 0.39, 2.23], [2.04, 1.96, 4.44], [0.68, 1.18, 6.67], [2.04, 0.4, 8.89], [2.06, 1.92, 11.16], [2.06, 1.92, 15.49], [2.04, 0.4, 17.75], [0.68, 1.18, 19.98], [2.04, 1.96, 22.2], [2.04, 0.39, 24.42], [4.76, 0.39, 2.23], [4.76, 1.96, 4.44], [3.4, 1.18, 6.67], [4.76, 0.4, 8.9], [4.75, 1.95, 11.13], [4.75, 1.95, 15.52], [4.75, 0.4, 17.75], [3.4, 1.18, 19.98], [4.76, 1.96, 22.2], [4.76, 0.39, 24.41], [6.12, 2.75, 2.23], [6.12, 4.32, 4.45], [4.76, 3.53, 6.67], [6.12, 2.74, 8.9], [6.14, 4.32, 11.12], [4.76, 3.52, 13.32], [6.14, 4.32, 15.53], [6.12, 2.74, 17.75], [4.76, 3.53, 19.98], [6.12, 4.31, 22.2], [6.12, 2.75, 24.41], [6.12, -1.96, 2.23], [6.12, -0.39, 4.45], [4.77, -1.18, 6.68], [6.11, -1.96, 8.89], [6.1, -0.39, 11.11], [4.76, -1.15, 13.32], [6.1, -0.39, 15.53], [6.11, -1.96, 17.76], [4.77, -1.18, 19.97], [6.12, -0.39, 22.2], [6.12, -1.96, 24.41], [7.48, 0.39, 2.24], [7.48, 1.96, 4.44], [6.12, 1.18, 6.66], [7.47, 0.39, 8.9], [7.48, 1.96, 11.11], [6.09, 1.17, 13.32], [7.48, 1.96, 15.54], [7.47, 0.39, 17.75], [6.12, 1.18, 19.98], [7.48, 1.96, 22.2], [7.48, 0.39, 24.41], [8.84, 2.75, 2.24], [8.84, 4.32, 4.44], [7.47, 3.53, 6.68], [8.84, 2.74, 8.88], [8.83, 4.3, 11.08], [7.46, 3.54, 13.32], [8.83, 4.3, 15.56], [8.84, 2.74, 17.76], [7.47, 3.53, 19.97], [8.84, 4.32, 22.2], [8.84, 2.75, 24.41], [8.84, -1.96, 2.23], [8.84, -0.39, 4.44], [7.48, -1.18, 6.67], [8.84, -1.96, 8.9], [8.82, -0.42, 11.12], [7.47, -1.18, 13.32], [8.82, -0.42, 15.53], [8.84, -1.96, 17.74], [7.48, -1.18, 19.97], [8.84, -0.39, 22.2], [8.84, -1.96, 24.42], [10.2, 0.39, 2.24], [10.2, 1.96, 4.45], [8.84, 1.18, 6.68], [10.2, 0.38, 8.9], [10.2, 1.96, 11.1], [8.85, 1.2, 13.32], [10.2, 1.96, 15.55], [10.19, 0.38, 17.74], [8.84, 1.18, 19.97], [10.2, 1.96, 22.2], [10.2, 0.39, 24.41], [11.56, 2.75, 2.23], [11.56, 4.32, 4.44], [10.2, 3.54, 6.66], [11.55, 2.74, 8.89], [11.56, 4.32, 11.1], [10.21, 3.61, 13.32], [11.56, 4.31, 15.54], [11.55, 2.74, 17.76], [10.2, 3.54, 19.98], [11.56, 4.32, 22.2], [11.55, 2.75, 24.41], [11.56, -1.96, 2.23], [11.56, -0.39, 4.44], [10.2, -1.18, 6.67], [11.56, -1.96, 8.9], [11.57, -0.41, 11.11], [10.22, -1.13, 13.32], [11.57, -0.41, 15.53], [11.56, -1.96, 17.75], [10.2, -1.18, 19.98], [11.56, -0.39, 22.2], [11.56, -1.96, 24.42], [12.92, 0.39, 2.24], [12.91, 1.96, 4.44], [11.56, 1.18, 6.68], [12.92, 0.39, 8.9], [12.91, 1.96, 11.11], [11.55, 1.2, 13.32], [12.91, 1.96, 15.54], [12.92, 0.39, 17.75], [11.56, 1.18, 19.97], [12.91, 1.96, 22.2], [12.91, 0.39, 24.41], [15.63, 0.39, 2.23], [15.63, 1.96, 4.44], [14.28, 1.18, 6.66], [15.64, 0.4, 8.9], [15.62, 1.96, 11.11], [14.28, 1.17, 13.32], [15.62, 1.96, 15.53], [15.64, 0.4, 17.75], [14.28, 1.18, 19.98], [15.64, 1.96, 22.2], [15.63, 0.39, 24.41], [1.65, 1.19, 13.32]], "top_of_the_easiest_route_A": [[0.68, 1.18, 0.0], [3.4, 1.18, 0.0], [4.76, 3.53, 0.0], [4.76, -1.18, 0.0], [6.12, 1.18, 0.0], [7.48, 3.53, 0.0], [7.48, -1.18, 0.0], [8.84, 1.18, 0.0], [10.2, 3.53, 0.0], [10.2, -1.18, 0.0], [11.56, 1.18, 0.0], [14.27, 1.18, 0.0], [2.04, 0.39, 2.23], [2.04, 1.96, 4.44], [0.68, 1.18, 6.66], [2.04, 0.4, 8.89], [2.06, 1.94, 11.14], [2.06, 1.94, 15.5], [2.04, 0.4, 17.76], [0.68, 1.18, 19.99], [2.04, 1.96, 22.2], [2.04, 0.39, 24.42], [4.76, 0.39, 2.23], [4.76, 1.96, 4.44], [3.41, 1.18, 6.68], [4.76, 0.39, 8.89], [4.76, 1.95, 11.12], [4.77, 1.95, 15.52], [4.76, 0.39, 17.76], [3.41, 1.18, 19.97], [4.76, 1.96, 22.2], [4.76, 0.39, 24.41], [6.12, 2.75, 2.23], [6.12, 4.32, 4.44], [4.76, 3.53, 6.67], [6.12, 2.74, 8.88], [6.14, 4.29, 11.1], [4.79, 3.53, 13.32], [6.14, 4.29, 15.54], [6.12, 2.74, 17.76], [4.76, 3.53, 19.98], [6.12, 4.32, 22.2], [6.12, 2.75, 24.41], [6.12, -1.96, 2.23], [6.12, -0.4, 4.44], [4.76, -1.18, 6.65], [6.11, -1.96, 8.87], [6.12, -0.39, 11.13], [4.83, -1.14, 13.32], [6.12, -0.39, 15.51], [6.11, -1.96, 17.77], [4.76, -1.18, 19.99], [6.12, -0.4, 22.2], [6.12, -1.96, 24.42], [7.48, 0.39, 2.23], [7.48, 1.96, 4.44], [6.12, 1.17, 6.66], [7.48, 0.39, 8.89], [7.48, 1.94, 11.12], [6.12, 1.17, 13.32], [7.48, 1.94, 15.53], [7.48, 0.39, 17.75], [6.12, 1.17, 19.99], [7.48, 1.96, 22.21], [7.48, 0.39, 24.42], [8.84, 2.75, 2.23], [8.84, 4.32, 4.44], [7.47, 3.53, 6.67], [8.84, 2.74, 8.88], [8.83, 4.29, 11.07], [7.49, 3.56, 13.32], [8.83, 4.29, 15.57], [8.84, 2.74, 17.76], [7.47, 3.53, 19.97], [8.84, 4.32, 22.2], [8.84, 2.75, 24.41], [8.84, -1.96, 2.23], [8.84, -0.39, 4.44], [7.48, -1.18, 6.67], [8.84, -1.97, 8.9], [8.81, -0.4, 11.14], [8.4, -2.54, 13.32], [8.81, -0.4, 15.51], [8.84, -1.97, 17.75], [7.48, -1.18, 19.97], [8.84, -0.4, 22.2], [8.84, -1.96, 24.42], [10.2, 0.39, 2.23], [10.2, 1.96, 4.44], [8.84, 1.18, 6.67], [10.2, 0.38, 8.9], [10.2, 1.95, 11.09], [8.83, 1.2, 13.32], [10.2, 1.95, 15.55], [10.2, 0.38, 17.75], [8.84, 1.18, 19.98], [10.2, 1.96, 22.2], [10.2, 0.39, 24.41], [11.55, 2.74, 2.23], [11.55, 4.32, 4.44], [10.2, 3.54, 6.66], [11.56, 2.74, 8.87], [11.58, 4.3, 11.08], [10.19, 3.58, 13.32], [11.58, 4.3, 15.56], [11.56, 2.74, 17.77], [10.2, 3.54, 19.98], [11.55, 4.32, 22.21], [11.55, 2.75, 24.41], [11.56, -1.96, 2.23], [11.56, -0.39, 4.44], [10.19, -1.18, 6.66], [11.56, -1.96, 8.9], [11.6, -0.39, 11.1], [10.34, -1.02, 13.32], [11.6, -0.39, 15.55], [11.56, -1.96, 17.75], [10.2, -1.18, 19.98], [11.56, -0.39, 22.2], [11.55, -1.96, 24.42], [12.91, 0.39, 2.23], [12.91, 1.96, 4.44], [11.55, 1.18, 6.68], [12.93, 0.39, 8.88], [12.91, 1.99, 11.11], [11.56, 1.25, 13.32], [12.91, 1.98, 15.54], [12.93, 0.39, 17.76], [11.55, 1.18, 19.96], [12.91, 1.96, 22.21], [12.91, 0.39, 24.41], [15.63, 0.39, 2.23], [15.63, 1.96, 4.44], [14.28, 1.18, 6.65], [15.64, 0.39, 8.88], [15.57, 1.94, 11.04], [14.22, 1.16, 13.32], [15.57, 1.94, 15.6], [15.64, 0.39, 17.77], [14.28, 1.18, 20.0], [15.64, 1.96, 22.21], [15.63, 0.39, 24.42], [2.19, 1.12, 13.32]]}, "notes_on_the_results": {"doubts": ["For S as an interstitial, or on a site beside an interstitial Ir atom, at the boundary: it probably lies lower just beyond the searched zone, so it may not stay at the boundary."]}, "run_times": ["search for forms and paths on the learned potential PET-MAD, 25 runs (107 to 145 atoms): 2 to 1,494 s each on 8 vCPUs (AMD EPYC, Intel Xeon).", "search for forms and paths on the learned potential PET-MAD, 2 runs (143 to 145 atoms): 2,525 to 4,053 s each on 16 vCPUs (AMD EPYC).", "force constants on the learned potential PET-MAD, from which DFT's optimiser starts, 12 runs (143 to 145 atoms): 38 to 105 s each on 8 vCPUs (AMD EPYC, Intel Xeon).", "r²SCAN relaxations of forms, paths and saddles in the DFT code, 15 runs (143 to 145 atoms): 15 to 223 s each on one H100.", "r²SCAN single point, with a search for lower electronic states, in the DFT code, 11 runs (108 to 145 atoms): 40 to 83 s each on one H100.", "PBEsol stresses of the perfect crystal, for its lattice, in the DFT code (1 atoms): 5 s on 16 vCPUs (AMD EPYC).", "PBEsol single point, with a search for lower electronic states, in the DFT code, 5 runs (143 to 145 atoms): 24 to 30 s each on one H100.", "RPBE stresses of the perfect crystal, for its lattice, in the DFT code (1 atoms): 5 s on 16 vCPUs (AMD EPYC).", "RPBE single point, with a search for lower electronic states, in the DFT code, 5 runs (143 to 145 atoms): 26 to 39 s each on one H100.", "r²SCAN single point, with a search for lower electronic states, in the DFT code, 2 runs (108 to 144 atoms): 49 to 61 s each on one H200.", "PBEsol single point, with a search for lower electronic states, in the DFT code (144 atoms): 27 s on one H200.", "RPBE single point, with a search for lower electronic states, in the DFT code (144 atoms): 25 s on one H200.", "r²SCAN relaxations of forms, paths and saddles in the DFT code, 10 runs (107 to 108 atoms): 375 to 4,251 s each on 8 vCPUs (AMD EPYC, Intel Xeon).", "PBEsol single point, with a search for lower electronic states, in the DFT code, 4 runs (107 to 108 atoms): 181 to 254 s each on 8 vCPUs (AMD EPYC, AMD EPYC 9755, Intel Xeon).", "RPBE single point, with a search for lower electronic states, in the DFT code, 4 runs (107 to 108 atoms): 178 to 270 s each on 8 vCPUs (AMD EPYC, AMD EPYC 9755).", "r²SCAN single point, with a search for lower electronic states, in the DFT code, 3 runs (107 atoms): 384 to 700 s each on 16 vCPUs (AMD EPYC, AMD EPYC 9755)."]}